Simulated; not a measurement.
{"reaction": "SnCl2 + SiH2Cl2 → Sn(SiHCl2)Cl + HCl", "what": "Silylation in the gas: the SiHCl2 of SiH2Cl2 takes the place of Cl on Sn, and that leaves with its H.", "about": "One reaction of two uncharged molecules in the gas. The first is a precursor for atomic layer or chemical vapour deposition, a fragment of one or the product of its earlier exchanges, and the other a co-reactant, etchant, by-product or radical that it may meet. Such reactions run where doses overlap, and are only analogues of those on a surface. The reaction was listed by rule, so the same pair may react faster in another way, and its molecules may never have been made. Each is taken as a monomer, though some, such as BH3 and many of Al's, dimerise. Formulas show which atoms are joined, and no multiple bonds.", "method": {"program": "PySCF 2.15.1, in Gaussian basis sets with density fitting. Elements beyond Kr have scalar-relativistic core potentials, and lighter ones no relativity.", "search": "The learned potential OrbMol-v2 searched each molecule's shapes, conformers and spins. It sought the path from random guesses with the bonds half made, and by drawing the free molecules together, and followed each saddle down on both sides. Isomers of one complex are taken to interconvert freely.", "structures": "The lowest few forms of each molecule and the lowest path's saddles were relaxed in ωB97X-D3(BJ), in def2-TZVP with def2-SVP on C and H. So were that path's intermediates, and the reactants' complex and the deepest one where the potential binds them by over 34 kJ/mol, in one whole spin. That functional also gave the harmonic vibrations (by finite differences), the dipoles, the Mayer bond orders and the Hirshfeld charges, whose free atoms are spherical, spin-restricted Hartree–Fock ones.", "energies": "Single points on those structures in def2-TZVPD, with no counterpoise correction. ωB97M-V is the main method, and each molecule has the spin that is lowest in it. Open shells are unrestricted, and so is a singlet saddle, pair's complex or molecule with a partly filled d shell, where ωB97X-D3(BJ) finds that lower. Those states were tested for stability only in that functional, from which the others start. The d⁰ molecules of Cr, Ru and Os were tested too, unless a doubt says otherwise, but are taken as open shells only where all four functionals prefer that by 8 kJ/mol or more, since exact exchange favours it. Other singlet molecules are restricted and untested. r²SCAN has no exact exchange, and usually puts barriers too low. Spin–orbit coupling is left out, but for the levels of free O, OH and halogen atoms, which are from separate first-order PBE0 runs in our DFT code.", "CCSD(T)": "On restricted Hartree–Fock orbitals with a frozen core, in def2-TZVPP, plus MP2's change on going to def2-QZVPP. It isn't extrapolated to a complete basis. Transition metals' outer s and p shells, and the d shells of Ga to Br and In to I, are correlated in these valence bases with no counterpoise correction, which overbinds their saddles and complexes (by up to 26 kJ/mol, or 39%, in a few tests in MP2).", "thermal_terms": "Ideal gases at 1 bar, of rigid rotors with unscaled harmonic vibrations, each in one conformer. The entropy of modes under about 100 cm⁻¹ is damped by Grimme's formula. All the methods share these terms.", "rates": "Transition-state theory from the free reactants over each saddle, with Eckart's tunnelling. That is in series with their meeting, as hard spheres 5 Å across, and with the products' parting, by detailed balance with such a meeting (or for a single product, with its falling apart at kT/h). They're forward rates, in the limit of high pressure, with any complex in a steady state. An error of 10 kJ/mol changes one eightfold at 300 °C. The shared entropies' error can be tenfold too, and isn't in the spread."}, "known_errors": ["Against measurements on small molecules, ωB97M-V missed three of our five marks. Its reaction enthalpies are off by 7 kJ/mol on average (8%) in 27 cases with no transition metal, which passed, and by 20 (24%) in 14 with one, which missed. Its 16 rates of abstraction are off threefold on average, which passed. Its 12 other rates are off twentyfold, and their changes between like cases by 106%, which missed. The worst are its only two of transition metals: Ti(NMe2)4 with NH3 is ten million times too slow, for no known reason, and Fe(CO)4 with H2, which changes spin, 20,000 times too fast. Its 20 activation energies are off by 7 kJ/mol (42%), which missed. In that order CCSD(T), which lacks that Ti case, is off by 6%, 16%, elevenfold, eightfold and 21%. Four more cases have no calculated rate. Nearly all the rates are of silanes and germanes, and none is of Mo, W, Ru, Rh or Ir, nor of an exchange between centres, a silylation, an addition to an oxo or a transfer of O.", "In 47 random cases with a rate, most of them small, a separate search from other random starts gave one over ten times higher in 1 (2%), by 300,000 times, and over ten times lower in 2.", "DFT refines only the potential's lowest saddle for a stage, unless that fails. "], "molecules": {"SnCl2": {"spin": "singlet", "reacting_bonds": ["Sn–Cl 2.35 Å, order 1.01"], "charges_e": ["Sn +0.49"], "dipole_D": 3.31, "symmetry_number": 2}, "SiH2Cl2": {"spin": "singlet", "reacting_bonds": ["H–Si 1.47 Å, order 0.94"], "dipole_D": 1.23, "symmetry_number": 2}, "Sn(SiHCl2)Cl": {"spin": "singlet", "reacting_bonds": ["Sn–Si 2.58 Å, order 0.89"], "charges_e": ["Sn +0.34"], "dipole_D": 2.3, "symmetry_number": 1}, "HCl": {"spin": "singlet", "reacting_bonds": ["H–Cl 1.28 Å, order 0.99"], "dipole_D": 1.26, "symmetry_number": 1}}, "reaction_enthalpy_at_298_K_kJ_mol": {"ωB97M-V": 129.7, "PW6B95-D3(BJ)": 125.7, "PBE0-D3(BJ)": 119.7, "r²SCAN-D4": 130.9, "CCSD(T)": 129.1, "range": "11.2 kJ/mol, 9% of their mean size", "signs": "agree"}, "of_which_zero_point_kJ_mol": -6.0, "reaction_entropy_at_298_K_J_mol_K": -8.0, "ωB97M-V_reaction_free_energy_at_1_bar_kJ_mol": {"100 °C": 133.6, "200 °C": 135.4, "300 °C": 137.3, "400 °C": 139.2}, "paths": [{"whole_spin": "singlet", "tries": 216, "path": "The lowest found. A lower one may exist.", "stages": [{"saddle_between": "the reactants' complex and the products' complex, by descents in DFT", "imaginary_mode_cm-1": "882i", "enthalpy_over_the_free_reactants_at_298_K_kJ_mol": {"ωB97M-V": 142.7, "PW6B95-D3(BJ)": 128.1, "PBE0-D3(BJ)": 112.8, "r²SCAN-D4": 114.0, "CCSD(T)": 140.0, "range": "29.9 kJ/mol, 23% of their mean size", "signs": "agree"}, "of_which_zero_point_kJ_mol": -7.2, "entropy_at_298_K_J_mol_K": -156.6, "parting": ["Sn–Cl 2.71 Å, order 0.49", "H–Si 1.91 Å, order 0.30"], "forming": ["Sn–Si 2.80 Å, order 0.55", "H–Cl 1.52 Å, order 0.48"], "other_bonds_between_the_two": ["Sn–H 2.17 Å, order 0.13"], "charge_on_the_first_reactants_atoms_e": 0.02, "structure_Å": "Sn 0.00 0.00 0.00; Cl 2.32 1.02 0.96; Cl 0.53 -2.18 0.71; Cl -2.46 -0.23 2.15; Si -0.59 0.51 2.69; H 1.03 0.81 1.73; H -0.12 -0.32 3.82; Cl -0.87 2.43 3.35"}], "lowest_complexes_found": [{"what": "the reactants' complex", "enthalpy_over_the_free_reactants_at_298_K_kJ_mol": {"ωB97M-V": -28.5, "PW6B95-D3(BJ)": -29.3, "PBE0-D3(BJ)": -28.9, "r²SCAN-D4": -26.0, "range": "3.3 kJ/mol, 12% of their mean size", "signs": "agree"}, "entropy_at_298_K_J_mol_K": -146.5, "parting": ["Sn–Cl 2.36 Å, order 0.98", "H–Si 1.47 Å, order 0.95"], "forming": ["Sn–Si 3.94 Å, order 0.00", "H–Cl 3.09 Å, order 0.00"], "other_bonds_between_the_two": ["Sn–Cl 3.02 Å, order 0.21"], "charge_on_the_first_reactants_atoms_e": -0.07}]}], "rates": {"°C": [100, 200, 300, 400], "log10_rate_constant_cm3_per_molecule_and_s": {"ωB97M-V": [-34.5, -30.3, -27.5, -25.5], "PW6B95-D3(BJ)": [-32.5, -28.7, -26.2, -24.4], "PBE0-D3(BJ)": [-30.5, -27.1, -24.9, -23.3], "r²SCAN-D4": [-30.7, -27.2, -25.0, -23.3], "CCSD(T)": [-34.1, -30.0, -27.2, -25.3], "range": [4.0, 3.2, 2.6, 2.2]}, "ωB97M-V_log10_chance_per_collision": [-24.9, -20.8, -18.0, -16.1], "ωB97M-V_limited_at_300_°C_by": "a saddle", "ωB97M-V_tunnelling_factor_at_the_highest_saddle": [1.6, 1.3, 1.2, 1.2]}, "run_times": ["search over shapes, conformers and spins, with the learned potential OrbMol-v2, 4 runs (2 to 6 atoms): 10 to 26 s each on 4 vCPUs (AMD EPYC, Intel Xeon).", "ωB97X-D3(BJ) relaxations and vibrations, and single points in four functionals, in PySCF, 3 runs (2 to 5 atoms): 8 to 66 s each on 4 vCPUs (AMD EPYC).", "ωB97X-D3(BJ) relaxations and vibrations, and single points in four functionals, in PySCF (6 atoms): 332 s on 8 vCPUs (AMD EPYC).", "search for a reaction's path, with the learned potential OrbMol-v2, 2 runs (8 atoms): 155 to 301 s each on 16 vCPUs (AMD EPYC).", "ωB97X-D3(BJ) saddle search and vibrations, and single points in four functionals, in PySCF (8 atoms): 1,323 s on 8 vCPUs (AMD EPYC).", "ωB97X-D3(BJ) relaxation of a complex, its vibrations, and single points in four functionals, in PySCF (8 atoms): 306 s on 8 vCPUs (AMD EPYC).", "CCSD(T) in a triple-zeta basis, and MP2 in that and a quadruple-zeta one, in PySCF (8 atoms): 773 s on 16 vCPUs (AMD EPYC).", "CCSD(T) in a triple-zeta basis, and MP2 in that and a quadruple-zeta one, in PySCF, 3 runs (2 to 5 atoms): 4 to 63 s each on 4 vCPUs (AMD EPYC).", "CCSD(T) in a triple-zeta basis, and MP2 in that and a quadruple-zeta one, in PySCF (6 atoms): 458 s on 8 vCPUs (Intel Xeon)."]}